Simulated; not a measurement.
{"formula": "YGeF7", "space_group": "P2_1", "property": "Bader charges", "method": {"name": "r²SCAN, with Bader's analysis of the density", "program": "our DFT code", "known_error": "In our tests on over 100 crystals, our DFT code's and VASP's mean charges of an element differed by 0.01 e in the median, and by about 0.3 e at most, in perchlorates, where our DFT code's match a calculation with all the electrons."}, "notes": ["A Bader charge is not an oxidation state: in a salt it's usually smaller, and in an alloy it also counts how the atoms share the space.", "Our own script averages the atoms' charges, and gives any maximum of the density on a bond between two like atoms of a non-metal or metalloid to those atoms.", "The remaining notes are on the crystal's structure and ground state.", "The gap of a halide in r²SCAN is typically 25 to 35% too narrow, by our tests."], "values": {"mean_charges_e": {"Y": 2.46, "Ge": 2.84, "F": -0.76}, "mean_basin_volumes_Å3": {"Y": 11.8, "Ge": 5.4, "F": 14.2}}, "structure": {"cell": {"a": 5.806, "b": 5.371, "c": 7.852, "beta": 101.95}, "sites": [["Y", "2a", 0.1629, 0, 0.1879], ["Ge", "2a", 0.3075, 0.0146, 0.7216], ["F", "2a", 0.076, 0.6618, 0.0301], ["F", "2a", 0.0644, 0.8047, 0.7106], ["F", "2a", 0.1122, 0.2795, 0.7065], ["F", "2a", 0.262, 0.0053, 0.4893], ["F", "2a", 0.3616, 0.0275, 0.9551], ["F", "2a", 0.4806, 0.2643, 0.2628], ["F", "2a", 0.4574, 0.7319, 0.2781]], "relaxed_in": "r²SCAN", "starting_structure": "a guess, made by putting other elements into another crystal's structure, and relaxing or resizing it with learned potentials"}, "ground_state": {"method": "r²SCAN", "program": "our DFT code", "energy_above_hull_meV_per_atom": 11, "magnetic_order": "none"}, "notes_on_the_results": {"notes": ["The basins leave out 3% of the cell, where the density is under 0.001 electrons per bohr³.", "The remaining notes are on the crystal's structure and ground state.", "The crystal lies 11 meV per atom above another structure of this formula, one built by analogy with a form of YPtF₇, in space group P2_1/c."]}, "run_times": {"this_property": ["Our DFT code, r²SCAN single point with Bader charges (18 atoms, 160 k-points): 12 s on 16 vCPUs (AMD EPYC)."]}}